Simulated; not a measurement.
{"material": "C2/m AlNbO₄(001) on P-6m2 InSe(0001)", "family": "junctions of semiconductors and insulators", "design": {"substrate": "InSe P-6m2", "film": "AlNbO4", "fit": 1}, "method": "One abrupt interface between two stoichiometric slabs in vacuum, at 0 K, with the film strained to the substrate. Indices are on the axes of each space group's standard setting. Each crystal was relaxed beforehand in r²SCAN+rVV10 in VASP. The learned potential PET-MAD ranked its faces and endings, and with D3 chose the arrangement, and but for magnetic metals and some other magnets set the film's thinning and inner displacements and each slab's far face, which DFT holds as they are. r²SCAN+rVV10 in our DFT code (PAW, 480 eV, dipole correction) relaxed up to 6 Å on each side of the interface, and the same atoms of each slab alone, for up to three pairs of endings. The values are those of the pair with the highest work of separation less the cost of its two cuts, which is the potential's less what the bare slabs gain in DFT. Band edges are those of the unstrained bulk crystals in HSE06, plus any spin–orbit shift from r²SCAN in VASP, lined up by the atoms' potentials in each slab's middle, and followed to the interface along any field there.", "check_against_measurements": {"summary": "The valence offsets were compared with published measurements on 103 pairs, whatever face was measured, and the conduction offsets on 40, many of them derived from measured gaps. They were 0.91 and 0.93 eV off (root mean square). Half of the valence offsets were within 0.38 eV, but 19 missed by over 1 eV, and the worst by 3.9 eV. Sorted afterwards, those with a face that is said to be made neutral by a partly filled plane, or with a warning of a field, did no better than predicting no change, and those with a gap of over 6 eV were about 1.2 eV off. The work and the dipole are unchecked. About a fifth of the library was added after this comparison: most of its magnets, ordered alloys and semimetals, every crystal of over 24 atoms, and those with Pr, Nd or a noble gas.", "properties": {"valence offset": {"bar": "missed, with a mean error in a change of 0.92 eV, against a bar of 0.35 and 1.76 for predicting no change", "least_change_taken_as_resolved": "0.95 eV"}, "conduction offset": {"bar": "missed, with a mean error in a change of 0.70 eV, against a bar of 0.35 and 1.42 for predicting no change", "least_change_taken_as_resolved": "0.95 eV"}}}, "known_limit": "Our DFT code often warns that a k-mesh, which is shifted off Γ, lacks the crystal's symmetry. For 107 bulk crystals with that warning, the HSE06 gaps were within 0.1 eV of VASP's. Its effect on the slabs is untested.", "warnings": ["Nothing tests how far the two crystals would react in time, or whether this interface could be grown. Other faces, endings or oxygen contents can give very different values."], "substrate": {"formula": "InSe", "space_group": "P-6m2", "lattice_lengths_A": [4.026, 4.026, 16.891], "face": "(0001)", "cells_in_the_ending": 1, "outer_planes_before_relaxing": "Se, In at 1.3 Å", "on_the_relaxed_bare_face": "each element's outermost atom lies at a depth of 0.0 Å for Se and 1.3 Å for In", "hse06_gap_eV": 1.1, "r2scan_rvv10_gap_without_spin_orbit_coupling_eV": 0.79, "spin_orbit_coupling_included": true, "bare_ionisation_energy_eV": 5.66, "bare_electron_affinity_eV": 4.56}, "film": {"formula": "AlNbO4", "space_group": "C2/m", "lattice_lengths_A": [12.107, 3.755, 6.469], "face": "(001)", "cells_in_the_ending": 1, "outer_planes_before_relaxing": "AlO₂, NbO at 0.5 Å, O at 2.1 Å, O at 2.4 Å", "on_the_relaxed_bare_face": "each element's outermost atom lies at a depth of 0.0 Å for O, 0.5 Å for Al and 0.8 Å for Nb", "note": "The lattice lengths are the unstrained crystal's, and the bare levels the strained film's.", "hse06_gap_eV": 5.12, "r2scan_rvv10_gap_without_spin_orbit_coupling_eV": 4.04, "spin_orbit_coupling_included": true, "bare_ionisation_energy_eV": 8.49, "bare_electron_affinity_eV": 3.37}, "fit": "4 cells of AlNbO₄(001) on 6 of InSe(0001), with [130] along [11-20], in 84.2 Å² and 240 atoms; the film is strained by −2.5% and −5.0% in the plane and +2.9% along its normal", "values": {"valence_offset_eV": -2.92, "conduction_offset_eV": 1.1, "work_of_separation_J_per_m2": 0.26, "shortest_distance_across_A": 3.24, "interface_dipole_eV": -0.09, "alignment": "straddling (type I), with the lower conduction edge in InSe and the higher valence edge in InSe"}, "standard_errors": {}, "definitions": {"valence_offset_eV": "The film's valence edge less the substrate's.", "conduction_offset_eV": "The film's conduction edge less the substrate's.", "work_of_separation_J_per_m2": "The energy to part the interface into two relaxed slabs, with the film still strained.", "shortest_distance_across_A": "The shortest distance between an atom of the substrate and one of the film.", "interface_dipole_eV": "How far joining raises the film's levels against the substrate's, from where a common vacuum level puts them."}, "search": ["the learned potential PET-MAD, with D3's dispersion, relaxed 32 placings, and has a work of separation of 0.24 J/m² for this one", "InSe ends, before relaxing and in one cell of its face, in Se, In at 1.3 Å", "AlNbO₄ ends, before relaxing and in one cell of its face, in AlO₂, NbO at 0.5 Å, O at 2.1 Å, O at 2.4 Å"], "other_endings": [], "bonding": "shortest distance across 3.24 Å (O–Se, the film's atom first); contacts within 1.17 times their covalent radii and 0.7 Å of both atoms' shortest: none", "structure": {"cell_A": [[-8.052, 0.0, 0.0], [2.013, -10.46, 0.0], [0.0, 0.0, 64.8]], "symbols": "Se In In Se Se In In Se Se In In Se Se In In Se Se In In Se Se In In Se Se In In Se Se In In Se Se In In Se Se In In Se Se In In Se Se In In Se Se In In Se Se In In Se Se In In Se Se In In Se Se In In Se Se In In Se Se In In Se Se In In Se Se In In Se Se In In Se Se In In Se Se In In Se O O Al O Nb O O Nb O Al O O O O Al O Nb O O Nb O Al O O O O Al O Nb O O Nb O Al O O O O Al O Nb O O Nb O Al O O O O Al O Nb O O Nb O Al O O O O Al O Nb O O Nb O Al O O O O Al O Nb O O Nb O Al O O O O Al O Nb O O Nb O Al O O O O Al O Nb O O Nb O Al O O O O Al O Nb O O Nb O Al O O O O Al O Nb O O Nb O Al O O O O Al O Nb O O Nb O Al O O", "substrate_atoms": 96, "positions_from_the_learned_potential_A": [[-4.02, -6.97, 6.82], [-4.02, -4.64, 8.1], [-4.03, -4.65, 10.89], [-4.03, -6.97, 12.15], [-2.01, -5.81, 15.28], [-4.03, -6.97, 16.54], [-4.03, -6.97, 19.33], [-2.01, -5.81, 20.6], [-4.03, -6.97, 23.72], [-4.03, -4.65, 24.99], [-4.03, -4.65, 27.78], [-4.03, -6.97, 29.04], [-2.01, -5.81, 32.17], [-4.03, -6.97, 33.43], [-4.04, -6.99, 36.22], [-2.02, -5.83, 37.48], [-6.03, -3.48, 6.82], [-6.03, -1.16, 8.1], [-6.04, -1.16, 10.89], [-6.04, -3.49, 12.15], [-4.03, -2.32, 15.28], [-6.04, -3.49, 16.54], [-6.04, -3.49, 19.33], [-4.03, -2.32, 20.6], [-6.04, -3.49, 23.72], [-6.04, -1.16, 24.99], [-6.04, -1.16, 27.78], [-6.04, -3.49, 29.04], [-4.03, -2.32, 32.17], [-6.04, -3.49, 33.43], [-6.05, -3.49, 36.21], [-4.05, -2.33, 37.48], [0.0, -6.97, 6.82], [0.0, -4.64, 8.1], [-0.0, -4.65, 10.89], [-0.0, -6.97, 12.15], [-6.04, -5.81, 15.28], [-0.0, -6.97, 16.54], [-0.0, -6.97, 19.33], [-6.04, -5.81, 20.6], [-0.0, -6.97, 23.72], [-0.0, -4.65, 24.99], [-0.0, -4.65, 27.78], [-0.0, -6.97, 29.04], [-6.04, -5.81, 32.17], [0.0, -6.97, 33.44], [-0.0, -6.98, 36.23], [-6.05, -5.81, 37.48], [-2.01, -3.48, 6.82], [-2.01, -1.16, 8.1], [-2.01, -1.16, 10.89], [-2.01, -3.49, 12.15], [-0.0, -2.32, 15.28], [-2.01, -3.49, 16.54], [-2.01, -3.49, 19.33], [-0.0, -2.32, 20.6], [-2.01, -3.49, 23.72], [-2.01, -1.16, 24.99], [-2.01, -1.16, 27.78], [-2.01, -3.49, 29.04], [-0.0, -2.32, 32.17], [-2.01, -3.49, 33.44], [-2.04, -3.49, 36.24], [-0.01, -2.33, 37.47], [-2.01, -10.45, 6.82], [-2.01, -8.13, 8.1], [-2.01, -8.14, 10.89], [-4.03, 0.0, 12.15], [-0.0, -9.3, 15.28], [-4.03, 0.0, 16.54], [-4.03, 0.0, 19.33], [-0.0, -9.3, 20.6], [-4.03, 0.0, 23.72], [-2.01, -8.14, 24.99], [-2.01, -8.14, 27.78], [-4.03, 0.0, 29.04], [-0.0, -9.3, 32.17], [-2.01, -10.46, 33.44], [-2.04, -10.46, 36.24], [0.0, -9.3, 37.47], [-6.03, -10.45, 6.82], [-6.03, -8.13, 8.1], [-6.04, -8.14, 10.89], [0.0, 0.0, 12.15], [-4.03, -9.3, 15.28], [0.0, 0.0, 16.54], [0.0, 0.0, 19.33], [-4.03, -9.3, 20.6], [0.0, 0.0, 23.72], [-6.04, -8.14, 24.99], [-6.04, -8.14, 27.78], [0.0, 0.0, 29.04], [-4.03, -9.3, 32.17], [-6.04, -10.46, 33.43], [-8.05, -0.0, 36.22], [-4.04, -9.29, 37.49], [-0.28, -2.87, 57.98], [-5.52, -2.76, 57.74], [-7.06, -1.72, 57.5], [-5.66, -0.39, 57.66], [-1.52, -3.96, 57.18], [-7.12, -1.8, 55.7], [-1.39, -3.84, 55.39], [-6.99, -1.66, 53.92], [-5.36, -2.61, 53.63], [-1.49, -3.93, 53.53], [-5.49, -0.23, 53.3], [-0.21, -2.75, 53.21], [-6.86, -1.53, 51.55], [-1.57, -4.03, 51.47], [-5.58, -0.33, 51.25], [0.81, -4.26, 51.1], [-0.08, -2.59, 50.8], [-5.7, -0.47, 49.41], [0.04, -2.5, 49.01], [-5.59, -0.37, 47.62], [-1.44, -3.94, 47.32], [-0.08, -2.64, 47.17], [-7.11, -4.17, 46.95], [-6.86, -1.44, 46.87], [-5.45, -0.22, 45.21], [-0.18, -2.74, 45.12], [-7.2, -4.26, 44.91], [-5.84, -2.97, 44.79], [-6.73, -1.3, 44.5], [0.75, -4.37, 43.04], [-6.59, -1.16, 42.72], [-7.17, -4.24, 41.26], [-0.0, -2.58, 40.82], [-6.66, -1.25, 40.92], [-5.69, -2.82, 40.68], [-0.35, -5.32, 40.44], [-2.8, -0.26, 57.98], [0.02, -0.15, 57.74], [0.49, -9.57, 57.5], [-6.16, -8.24, 57.66], [-4.04, -1.34, 57.18], [0.43, -9.64, 55.7], [-3.9, -1.22, 55.39], [0.56, -9.51, 53.92], [-5.87, -10.46, 53.63], [-4.0, -1.32, 53.53], [-5.99, -8.07, 53.3], [-2.73, -0.14, 53.21], [0.69, -9.37, 51.55], [-4.09, -1.41, 51.47], [-6.09, -8.18, 51.25], [-1.71, -1.64, 51.1], [-0.59, -10.44, 50.8], [-6.2, -8.31, 49.41], [-0.47, -10.35, 49.01], [-6.09, -8.22, 47.62], [-3.96, -1.32, 47.32], [-2.6, -0.02, 47.17], [-1.57, -1.55, 46.95], [0.69, -9.29, 46.87], [-5.96, -8.06, 45.2], [-2.7, -0.12, 45.12], [-1.66, -1.64, 44.91], [-0.3, -0.35, 44.8], [0.82, -9.15, 44.49], [-1.77, -1.73, 43.05], [0.96, -9.03, 42.7], [-1.63, -1.62, 41.26], [-0.51, -10.42, 40.76], [0.89, -9.09, 40.9], [-0.14, -0.21, 40.67], [-2.85, -2.72, 40.47], [-3.3, -8.1, 57.98], [-0.48, -7.99, 57.74], [-2.02, -6.95, 57.5], [-0.63, -5.62, 57.66], [-4.54, -9.19, 57.18], [-2.09, -7.03, 55.7], [-4.41, -9.07, 55.39], [-1.96, -6.89, 53.92], [-0.33, -7.84, 53.63], [-4.51, -9.16, 53.53], [-0.45, -5.46, 53.3], [-3.23, -7.98, 53.21], [-1.82, -6.76, 51.55], [-4.59, -9.25, 51.47], [-0.55, -5.56, 51.25], [-2.21, -9.49, 51.1], [-3.1, -7.82, 50.8], [-0.67, -5.7, 49.41], [-2.98, -7.73, 49.01], [-0.56, -5.6, 47.62], [-4.46, -9.17, 47.32], [-3.1, -7.87, 47.17], [-2.08, -9.4, 46.95], [-1.83, -6.67, 46.87], [-0.43, -5.45, 45.21], [-3.2, -7.97, 45.12], [-2.16, -9.49, 44.9], [-0.8, -8.2, 44.78], [-1.69, -6.53, 44.49], [-2.27, -9.58, 43.03], [-1.57, -6.4, 42.71], [-2.13, -9.46, 41.24], [-3.03, -7.81, 40.73], [-1.63, -6.47, 40.9], [-0.65, -8.04, 40.69], [-5.37, -0.11, 40.45], [-5.82, -5.49, 57.98], [-3.0, -5.38, 57.74], [-4.54, -4.34, 57.5], [-3.14, -3.01, 57.66], [0.99, -6.57, 57.18], [-4.61, -4.41, 55.7], [1.13, -6.45, 55.39], [-4.48, -4.28, 53.92], [-2.85, -5.23, 53.63], [1.03, -6.55, 53.53], [-2.97, -2.84, 53.3], [-5.75, -5.37, 53.21], [-4.34, -4.14, 51.55], [0.94, -6.64, 51.47], [-3.07, -2.95, 51.25], [-4.73, -6.87, 51.1], [-5.62, -5.21, 50.8], [-3.18, -3.08, 49.41], [-5.5, -5.12, 49.01], [-3.07, -2.99, 47.62], [1.07, -6.55, 47.32], [-5.62, -5.25, 47.17], [-4.59, -6.78, 46.95], [-4.35, -4.06, 46.87], [-2.94, -2.83, 45.22], [-5.72, -5.36, 45.12], [-4.68, -6.88, 44.9], [-3.33, -5.59, 44.78], [-4.21, -3.92, 44.51], [-4.78, -6.99, 43.03], [-4.08, -3.77, 42.73], [-4.65, -6.86, 41.24], [-5.54, -5.19, 40.8], [-4.15, -3.86, 40.93], [-3.18, -5.43, 40.7], [-5.89, -7.93, 40.42]], "relaxed_positions_A": [[-4.02, -6.97, 6.82], [-4.02, -4.64, 8.1], [-4.03, -4.65, 10.89], [-4.03, -6.97, 12.15], [-2.01, -5.81, 15.28], [-4.03, -6.97, 16.54], [-4.03, -6.97, 19.33], [-2.01, -5.81, 20.6], [-4.03, -6.97, 23.72], [-4.03, -4.65, 24.99], [-4.03, -4.65, 27.78], [-4.03, -6.97, 29.04], [-2.01, -5.81, 32.17], [-4.03, -6.97, 33.43], [-4.04, -6.98, 36.2], [-2.02, -5.83, 37.48], [-6.03, -3.48, 6.82], [-6.03, -1.16, 8.1], [-6.04, -1.16, 10.89], [-6.04, -3.49, 12.15], [-4.03, -2.32, 15.28], [-6.04, -3.49, 16.54], [-6.04, -3.49, 19.33], [-4.03, -2.32, 20.6], [-6.04, -3.49, 23.72], [-6.04, -1.16, 24.99], [-6.04, -1.16, 27.78], [-6.04, -3.49, 29.04], [-4.03, -2.32, 32.17], [-6.04, -3.49, 33.42], [-6.04, -3.49, 36.2], [-4.05, -2.32, 37.48], [0.0, -6.97, 6.82], [0.0, -4.64, 8.1], [0.0, -4.65, 10.89], [0.0, -6.97, 12.15], [-6.04, -5.81, 15.28], [0.0, -6.97, 16.54], [0.0, -6.97, 19.33], [-6.04, -5.81, 20.6], [0.0, -6.97, 23.72], [0.0, -4.65, 24.99], [0.0, -4.65, 27.78], [0.0, -6.97, 29.04], [-6.04, -5.81, 32.17], [0.0, -6.97, 33.43], [0.0, -6.97, 36.23], [-6.04, -5.8, 37.48], [-2.01, -3.48, 6.82], [-2.01, -1.16, 8.1], [-2.01, -1.16, 10.89], [-2.01, -3.49, 12.15], [0.0, -2.32, 15.28], [-2.01, -3.49, 16.54], [-2.01, -3.49, 19.33], [0.0, -2.32, 20.6], [-2.01, -3.49, 23.72], [-2.01, -1.16, 24.99], [-2.01, -1.16, 27.78], [-2.01, -3.49, 29.04], [0.0, -2.32, 32.17], [-2.01, -3.49, 33.44], [-2.03, -3.48, 36.23], [-0.0, -2.32, 37.47], [-2.01, -10.45, 6.82], [-2.01, -8.13, 8.1], [-2.01, -8.14, 10.89], [-4.03, 0.0, 12.15], [0.0, -9.3, 15.28], [-4.03, 0.0, 16.54], [-4.03, 0.0, 19.33], [0.0, -9.3, 20.6], [-4.03, 0.0, 23.72], [-2.01, -8.14, 24.99], [-2.01, -8.14, 27.78], [-4.03, 0.0, 29.04], [0.0, -9.3, 32.17], [-2.01, -10.46, 33.43], [-2.03, -10.45, 36.22], [0.01, -9.3, 37.48], [-6.03, -10.45, 6.82], [-6.03, -8.13, 8.1], [-6.04, -8.14, 10.89], [0.0, 0.0, 12.15], [-4.03, -9.3, 15.28], [0.0, 0.0, 16.54], [0.0, 0.0, 19.33], [-4.03, -9.3, 20.6], [0.0, 0.0, 23.72], [-6.04, -8.14, 24.99], [-6.04, -8.14, 27.78], [0.0, 0.0, 29.04], [-4.03, -9.3, 32.17], [-6.04, -10.46, 33.43], [-8.04, 0.0, 36.21], [-4.04, -9.28, 37.49], [-0.28, -2.87, 57.97], [-5.52, -2.76, 57.74], [-7.05, -1.72, 57.5], [-5.66, -0.39, 57.66], [-1.52, -3.95, 57.18], [-7.12, -1.79, 55.7], [-1.39, -3.83, 55.39], [-6.99, -1.66, 53.92], [-5.36, -2.61, 53.63], [-1.49, -3.93, 53.52], [-5.49, -0.22, 53.3], [-0.21, -2.75, 53.21], [-6.85, -1.52, 51.55], [-1.57, -4.02, 51.46], [-5.58, -0.33, 51.25], [0.81, -4.25, 51.1], [-0.08, -2.59, 50.8], [-5.7, -0.46, 49.41], [0.04, -2.5, 49.01], [-5.59, -0.37, 47.62], [-1.44, -3.93, 47.32], [-0.08, -2.63, 47.17], [-7.11, -4.16, 46.95], [-6.86, -1.44, 46.87], [-5.45, -0.21, 45.22], [-0.18, -2.73, 45.11], [-7.2, -4.26, 44.89], [-5.85, -2.97, 44.79], [-6.73, -1.3, 44.5], [0.75, -4.38, 43.04], [-6.58, -1.16, 42.72], [-7.17, -4.24, 41.25], [-0.0, -2.57, 40.84], [-6.66, -1.25, 40.91], [-5.69, -2.83, 40.67], [-0.35, -5.32, 40.43], [-2.8, -0.25, 57.97], [0.02, -0.14, 57.74], [0.49, -9.56, 57.5], [-6.16, -8.23, 57.66], [-4.04, -1.34, 57.18], [0.43, -9.64, 55.7], [-3.9, -1.22, 55.39], [0.56, -9.5, 53.92], [-5.86, -10.45, 53.63], [-4.0, -1.31, 53.52], [-5.99, -8.07, 53.3], [-2.73, -0.13, 53.21], [0.69, -9.37, 51.55], [-4.09, -1.4, 51.46], [-6.09, -8.17, 51.25], [-1.71, -1.64, 51.1], [-0.59, -10.43, 50.8], [-6.2, -8.31, 49.41], [-0.47, -10.34, 49.01], [-6.09, -8.21, 47.62], [-3.96, -1.32, 47.32], [-2.6, -0.02, 47.17], [-1.57, -1.55, 46.95], [0.69, -9.28, 46.87], [-5.96, -8.06, 45.21], [-2.69, -0.12, 45.11], [-1.66, -1.64, 44.9], [-0.3, -0.35, 44.79], [0.82, -9.15, 44.48], [-1.77, -1.73, 43.04], [0.96, -9.02, 42.7], [-1.63, -1.61, 41.25], [-0.51, -10.42, 40.77], [0.88, -9.09, 40.88], [-0.15, -0.21, 40.66], [-2.85, -2.73, 40.46], [-3.3, -8.1, 57.97], [-0.48, -7.99, 57.74], [-2.02, -6.95, 57.5], [-0.63, -5.62, 57.66], [-4.54, -9.18, 57.18], [-2.09, -7.02, 55.7], [-4.41, -9.06, 55.39], [-1.96, -6.89, 53.92], [-0.33, -7.84, 53.63], [-4.51, -9.16, 53.52], [-0.45, -5.45, 53.3], [-3.23, -7.97, 53.21], [-1.82, -6.75, 51.55], [-4.59, -9.25, 51.46], [-0.55, -5.56, 51.25], [-2.21, -9.48, 51.1], [-3.1, -7.82, 50.8], [-0.67, -5.69, 49.41], [-2.98, -7.73, 49.01], [-0.56, -5.6, 47.62], [-4.46, -9.16, 47.32], [-3.1, -7.86, 47.17], [-2.08, -9.39, 46.95], [-1.83, -6.67, 46.87], [-0.42, -5.44, 45.22], [-3.2, -7.96, 45.11], [-2.17, -9.49, 44.89], [-0.81, -8.2, 44.78], [-1.7, -6.53, 44.49], [-2.27, -9.58, 43.03], [-1.56, -6.4, 42.7], [-2.13, -9.46, 41.23], [-3.03, -7.81, 40.73], [-1.63, -6.47, 40.89], [-0.66, -8.05, 40.68], [-5.37, -0.11, 40.45], [-5.82, -5.48, 57.97], [-3.0, -5.37, 57.74], [-4.54, -4.33, 57.5], [-3.14, -3.0, 57.66], [1.0, -6.57, 57.18], [-4.6, -4.41, 55.7], [1.13, -6.45, 55.39], [-4.48, -4.27, 53.92], [-2.85, -5.22, 53.63], [1.03, -6.54, 53.52], [-2.97, -2.84, 53.3], [-5.75, -5.36, 53.21], [-4.34, -4.14, 51.55], [0.94, -6.63, 51.46], [-3.07, -2.94, 51.25], [-4.73, -6.87, 51.1], [-5.62, -5.2, 50.8], [-3.18, -3.08, 49.41], [-5.5, -5.11, 49.01], [-3.07, -2.98, 47.62], [1.07, -6.55, 47.32], [-5.62, -5.25, 47.17], [-4.59, -6.78, 46.95], [-4.35, -4.05, 46.87], [-2.94, -2.83, 45.22], [-5.71, -5.35, 45.11], [-4.68, -6.88, 44.88], [-3.33, -5.58, 44.77], [-4.21, -3.91, 44.5], [-4.77, -7.0, 43.03], [-4.08, -3.76, 42.72], [-4.65, -6.86, 41.23], [-5.54, -5.19, 40.81], [-4.15, -3.86, 40.92], [-3.18, -5.44, 40.69], [-5.89, -7.94, 40.41]], "largest_force_eV_per_A": 0.043}, "notes_on_the_results": {"warnings": ["In the slab of AlNbO₄, the elements' potentials have shifted from the bulk's by amounts that differ by 0.37 eV, and their mean places its edges."]}, "run_times": ["structure search with the learned potential PET-MAD and D3 (240 atoms): 623 s on 16 vCPUs (AMD EPYC).", "r²SCAN+rVV10 potentials and edges of a bulk crystal in our DFT code, 2 runs (8 to 12 atoms): 6 to 7 s each on 16 vCPUs (AMD EPYC).", "HSE06 band edges of a bulk crystal in our DFT code, 2 runs (8 to 12 atoms): 10 s each on 16 vCPUs (AMD EPYC).", "r²SCAN+rVV10 relaxation of a slab in our DFT code, 3 runs (96 to 240 atoms): 106 to 423 s each on 16 vCPUs (AMD EPYC, Intel Xeon).", "r²SCAN+rVV10 single point of a slab in our DFT code, 3 runs (96 to 240 atoms): 75 to 310 s each on 16 vCPUs (AMD EPYC, Intel Xeon)."]}